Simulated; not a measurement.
{"material": "I4₁/amd LuPO₄(100) on F-43m InAs(110)", "family": "junctions of semiconductors and insulators", "design": {"substrate": "InAs", "film": "LuPO4", "fit": 1}, "method": "One abrupt interface between two stoichiometric slabs in vacuum, at 0 K, with the film strained to the substrate. Indices are on the axes of each space group's standard setting. Each crystal was relaxed beforehand in r²SCAN+rVV10 in VASP. The learned potential PET-MAD ranked its faces and endings, and with D3 chose the arrangement, and but for magnetic metals and some other magnets set the film's thinning and inner displacements and each slab's far face, which DFT holds as they are. r²SCAN+rVV10 in our DFT code (PAW, 480 eV, dipole correction) relaxed up to 6 Å on each side of the interface, and the same atoms of each slab alone, for up to three pairs of endings. The values are those of the pair with the highest work of separation less the cost of its two cuts, which is the potential's less what the bare slabs gain in DFT. Band edges are those of the unstrained bulk crystals in HSE06, plus any spin–orbit shift from r²SCAN in VASP, lined up by the atoms' potentials in each slab's middle, and followed to the interface along any field there.", "check_against_measurements": {"summary": "The valence offsets were compared with published measurements on 103 pairs, whatever face was measured, and the conduction offsets on 40, many of them derived from measured gaps. They were 0.91 and 0.93 eV off (root mean square). Half of the valence offsets were within 0.38 eV, but 19 missed by over 1 eV, and the worst by 3.9 eV. Sorted afterwards, those with a face that is said to be made neutral by a partly filled plane, or with a warning of a field, did no better than predicting no change, and those with a gap of over 6 eV were about 1.2 eV off. The work and the dipole are unchecked. About a fifth of the library was added after this comparison: most of its magnets, ordered alloys and semimetals, every crystal of over 24 atoms, and those with Pr, Nd or a noble gas.", "properties": {"valence offset": {"bar": "missed, with a mean error in a change of 0.92 eV, against a bar of 0.35 and 1.76 for predicting no change", "least_change_taken_as_resolved": "0.95 eV"}, "conduction offset": {"bar": "missed, with a mean error in a change of 0.70 eV, against a bar of 0.35 and 1.42 for predicting no change", "least_change_taken_as_resolved": "0.95 eV"}}}, "known_limit": "Where our DFT code holds a lanthanide's 4f shell in the core, it uses pslibrary's PAW files with an added f projector. That projector was set by agreement with VASP, so a repeat in VASP isn't wholly independent. Our DFT code often warns that a k-mesh, which is shifted off Γ, lacks the crystal's symmetry. For 107 bulk crystals with that warning, the HSE06 gaps were within 0.1 eV of VASP's. Its effect on the slabs is untested.", "warnings": ["The 4f electrons of Lu are held in the core, as for a trivalent atom, by pslibrary's PAW files with an added f projector that was set by agreement with VASP.", "Nothing tests how far the two crystals would react in time, or whether this interface could be grown. Other faces, endings or oxygen contents can give very different values."], "caution": "Some of these results are doubtful; see the notes after them.", "substrate": {"formula": "InAs", "space_group": "F-43m", "lattice_lengths_A": [6.088, 6.088, 6.088], "face": "(110)", "cells_in_the_ending": 1, "outer_planes_before_relaxing": "InAs, InAs at 2.2 Å", "on_the_relaxed_bare_face": "each element's outermost atom lies at a depth of 0.0 Å for As and 0.7 Å for In", "hse06_gap_eV": 0.29, "r2scan_rvv10_gap_without_spin_orbit_coupling_eV": 0.12, "spin_orbit_coupling_included": true, "bare_ionisation_energy_eV": 5.13, "bare_electron_affinity_eV": 4.84}, "film": {"formula": "LuPO4", "space_group": "I4_1/amd", "lattice_lengths_A": [6.708, 6.708, 5.913], "face": "(100)", "cells_in_the_ending": 1, "outer_planes_before_relaxing": "O₂, Lu₂P₂O₄ at 1.2 Å, O₂ at 2.4 Å", "on_the_relaxed_bare_face": "each element's outermost atom lies at a depth of 0.0 Å for O, 1.1 Å for P and 1.3 Å for Lu", "note": "The lattice lengths are the unstrained crystal's, and the bare levels the strained film's.", "hse06_gap_eV": 8.29, "r2scan_rvv10_gap_without_spin_orbit_coupling_eV": 7.06, "spin_orbit_coupling_included": true, "bare_ionisation_energy_eV": 8.93, "bare_electron_affinity_eV": 0.64}, "fit": "2 cells of LuPO₄(100) on 3 of InAs(110), with [001] along [001], in 78.6 Å² and 210 atoms; the film is strained by +3.0% and −3.7% in the plane and −0.2% along its normal", "values": {"valence_offset_eV": -3.78, "conduction_offset_eV": 4.22, "work_of_separation_J_per_m2": 0.82, "shortest_distance_across_A": 2.27, "interface_dipole_eV": 0.02, "alignment": "straddling (type I), with the lower conduction edge in InAs and the higher valence edge in InAs"}, "standard_errors": {}, "definitions": {"valence_offset_eV": "The film's valence edge less the substrate's.", "conduction_offset_eV": "The film's conduction edge less the substrate's.", "work_of_separation_J_per_m2": "The energy to part the interface into two relaxed slabs, with the film still strained.", "shortest_distance_across_A": "The shortest distance between an atom of the substrate and one of the film.", "interface_dipole_eV": "How far joining raises the film's levels against the substrate's, from where a common vacuum level puts them."}, "search": ["the learned potential PET-MAD, with D3's dispersion, relaxed 32 placings, and has a work of separation of 0.79 J/m² for this one", "InAs ends, before relaxing and in one cell of its face, in InAs, InAs at 2.2 Å", "LuPO₄ ends, before relaxing and in one cell of its face, in O₂, Lu₂P₂O₄ at 1.2 Å, O₂ at 2.4 Å"], "other_endings": [], "bonding": "shortest distance across 2.27 Å (O–In, the film's atom first); contacts within 1.17 times their covalent radii and 0.7 Å of both atoms' shortest: O–In 2.5 per nm² at 2.27–2.41 Å, Lu–As 5.1 per nm² at 2.89–3.56 Å", "structure": {"cell_A": [[0.0, 6.088, 0.0], [-12.914, 0.0, 0.0], [0.0, 0.0, 56.0]], "symbols": "In As In As In As In As In As In As In As In As In As In As In As In As In As In As In As In As In As In As In As In As In As In As In As In As In As In As In As In As In As In As In As In As In As O O Lu Lu P P O O O O O O O O Lu Lu P P O O O O O O O O Lu Lu P P O O O O O O O O Lu Lu P P O O O O O O O O Lu Lu P P O O O O O O O O Lu Lu P P O O O O O O O O Lu Lu P P O O O O O O O O Lu Lu P P O O O O O O O O Lu Lu P P O O O O O O O O Lu Lu P P O O O O O O O O Lu Lu P P O O O O O O O O Lu Lu P P O O O O O O", "substrate_atoms": 66, "positions_from_the_learned_potential_A": [[-8.61, 0.43, 7.41], [-6.45, 1.72, 6.68], [-6.45, 3.03, 8.99], [-8.6, 4.55, 9.12], [-8.61, 0.02, 11.27], [-6.45, 1.55, 11.21], [-6.46, 3.04, 13.38], [-8.61, 4.57, 13.38], [-4.3, 6.09, 15.54], [-6.46, 1.52, 15.54], [-6.46, 3.04, 17.69], [-4.3, 4.57, 17.69], [-8.61, 0.0, 19.84], [-6.46, 1.52, 19.84], [-6.46, 3.04, 21.99], [-8.61, 4.57, 21.99], [-8.62, 0.02, 24.11], [-6.46, 1.53, 24.14], [-6.47, 3.03, 26.3], [-8.62, 4.55, 26.23], [-8.62, 0.25, 28.1], [-6.44, 1.71, 28.54], [-4.3, 0.43, 7.41], [-2.15, 1.72, 6.68], [-2.14, 3.03, 8.99], [-4.3, 4.55, 9.12], [-4.3, 0.02, 11.27], [-2.15, 1.55, 11.21], [-2.15, 3.04, 13.38], [-4.3, 4.57, 13.38], [-0.0, 6.09, 15.54], [-2.15, 1.52, 15.54], [-2.15, 3.04, 17.69], [-0.0, 4.57, 17.69], [-4.3, 0.0, 19.84], [-2.15, 1.52, 19.84], [-2.15, 3.04, 21.99], [-4.3, 4.57, 21.99], [-4.3, 0.01, 24.14], [-2.16, 1.54, 24.15], [-2.17, 3.02, 26.35], [-4.32, 4.51, 26.25], [-4.38, 0.06, 28.25], [-2.17, 1.52, 28.46], [-12.91, 0.43, 7.41], [-10.76, 1.72, 6.68], [-10.75, 3.03, 8.99], [-12.91, 4.55, 9.12], [-12.91, 0.02, 11.27], [-10.76, 1.55, 11.21], [-10.76, 3.04, 13.38], [0.0, 4.57, 13.38], [-8.61, 6.09, 15.54], [-10.76, 1.52, 15.54], [-10.76, 3.04, 17.69], [-8.61, 4.57, 17.69], [0.0, 0.0, 19.84], [-10.76, 1.52, 19.84], [-10.76, 3.04, 21.99], [0.0, 4.57, 21.99], [-0.02, 0.01, 24.14], [-10.77, 1.53, 24.15], [-10.77, 3.03, 26.32], [-0.01, 4.51, 26.25], [-12.86, 0.09, 28.23], [-10.79, 1.71, 28.56], [-8.7, 1.75, 49.32], [-5.47, 2.28, 49.32], [-5.47, 4.23, 48.06], [-8.7, 5.89, 48.06], [-8.7, 2.77, 48.21], [-5.47, 1.27, 48.21], [-9.85, 3.81, 48.23], [-10.77, 0.23, 48.22], [-7.55, 3.81, 48.22], [-6.62, 0.23, 48.22], [-5.47, 2.15, 46.92], [-8.7, 1.89, 46.92], [-11.93, 4.83, 45.94], [-8.7, 5.3, 45.94], [-8.7, 1.31, 44.77], [-5.47, 2.73, 44.77], [-5.48, 5.79, 44.75], [-8.69, 4.34, 44.75], [-6.64, 0.7, 44.76], [-7.53, 3.34, 44.76], [-10.76, 0.69, 44.75], [-9.87, 3.36, 44.75], [-8.68, 5.28, 43.54], [-5.5, 4.85, 43.54], [-8.73, 1.81, 42.59], [-5.44, 2.23, 42.59], [-5.47, 4.32, 41.39], [-8.71, 5.8, 41.39], [-8.7, 2.76, 41.39], [-5.47, 1.28, 41.39], [-9.86, 3.76, 41.39], [-10.77, 0.28, 41.39], [-7.52, 3.74, 41.4], [-6.65, 0.3, 41.4], [-5.45, 2.24, 40.2], [-8.73, 1.81, 40.19], [-11.96, 4.85, 39.24], [-8.67, 5.28, 39.24], [-8.7, 1.28, 38.05], [-5.48, 2.76, 38.05], [-5.47, 5.8, 38.05], [-8.7, 4.33, 38.05], [-6.63, 0.72, 38.04], [-7.54, 3.33, 38.04], [-10.75, 0.7, 38.05], [-9.88, 3.35, 38.05], [-8.68, 5.28, 36.85], [-5.5, 4.85, 36.85], [-8.73, 1.81, 35.9], [-5.44, 2.23, 35.9], [-5.47, 4.34, 34.69], [-8.7, 5.81, 34.7], [-8.7, 2.76, 34.7], [-5.46, 1.3, 34.68], [-9.87, 3.76, 34.68], [-10.76, 0.29, 34.66], [-7.53, 3.75, 34.7], [-6.64, 0.31, 34.68], [-5.48, 2.27, 33.49], [-8.7, 1.81, 33.5], [-11.97, 4.82, 32.5], [-8.68, 5.29, 32.53], [-8.7, 1.3, 31.37], [-11.92, 2.79, 31.32], [-11.93, 5.83, 31.35], [-8.69, 4.35, 31.32], [-6.65, 0.71, 31.45], [-7.54, 3.34, 31.31], [-10.75, 0.7, 31.48], [-9.86, 3.36, 31.35], [-8.7, 5.31, 30.13], [-5.38, 4.96, 30.08], [-2.24, 1.75, 49.32], [-11.93, 2.28, 49.32], [-11.93, 4.23, 48.06], [-2.24, 5.89, 48.06], [-2.24, 2.77, 48.21], [-11.92, 1.27, 48.21], [-3.39, 3.81, 48.23], [-4.32, 0.23, 48.22], [-1.09, 3.81, 48.22], [-0.16, 0.23, 48.22], [-11.92, 2.15, 46.92], [-2.24, 1.89, 46.92], [-5.48, 4.83, 45.94], [-2.24, 5.3, 45.94], [-2.25, 1.31, 44.77], [-11.93, 2.73, 44.77], [-11.94, 5.79, 44.75], [-2.24, 4.34, 44.75], [-0.19, 0.7, 44.76], [-1.07, 3.34, 44.76], [-4.3, 0.69, 44.75], [-3.42, 3.36, 44.75], [-2.22, 5.28, 43.54], [-11.96, 4.85, 43.54], [-2.27, 1.81, 42.59], [-11.9, 2.23, 42.59], [-11.93, 4.32, 41.39], [-2.25, 5.8, 41.39], [-2.25, 2.76, 41.39], [-11.93, 1.28, 41.39], [-3.4, 3.76, 41.39], [-4.32, 0.28, 41.39], [-1.06, 3.74, 41.4], [-0.2, 0.3, 41.4], [-11.91, 2.24, 40.2], [-2.27, 1.81, 40.19], [-5.5, 4.85, 39.24], [-2.21, 5.28, 39.24], [-2.24, 1.28, 38.05], [-11.94, 2.76, 38.05], [-11.93, 5.8, 38.05], [-2.24, 4.33, 38.05], [-0.17, 0.72, 38.04], [-1.09, 3.33, 38.04], [-4.29, 0.7, 38.05], [-3.42, 3.35, 38.05], [-2.22, 5.28, 36.85], [-11.96, 4.85, 36.85], [-2.27, 1.81, 35.9], [-11.9, 2.23, 35.9], [-11.93, 4.34, 34.7], [-2.24, 5.8, 34.68], [-2.25, 2.75, 34.69], [-11.92, 1.3, 34.68], [-3.41, 3.75, 34.68], [-4.3, 0.3, 34.65], [-1.07, 3.74, 34.7], [-0.18, 0.31, 34.68], [-11.92, 2.27, 33.49], [-2.24, 1.8, 33.5], [-5.45, 4.82, 32.5], [-2.23, 5.24, 32.53], [-2.24, 1.23, 31.33], [-5.47, 2.79, 31.31], [-5.46, 5.82, 31.34], [-2.24, 4.29, 31.3], [-0.15, 0.78, 31.35], [-1.07, 3.29, 31.31], [-4.32, 0.77, 31.35], [-3.41, 3.28, 31.32], [-2.26, 5.23, 30.12], [-11.99, 4.97, 30.08]], "relaxed_positions_A": [[-8.61, 0.43, 7.41], [-6.45, 1.72, 6.68], [-6.45, 3.03, 8.99], [-8.6, 4.55, 9.12], [-8.61, 0.02, 11.27], [-6.45, 1.55, 11.21], [-6.46, 3.04, 13.38], [-8.61, 4.57, 13.38], [-4.3, 6.09, 15.54], [-6.46, 1.52, 15.54], [-6.46, 3.04, 17.69], [-4.3, 4.57, 17.69], [-8.61, 0.0, 19.84], [-6.46, 1.52, 19.84], [-6.46, 3.04, 21.99], [-8.61, 4.57, 21.99], [-8.62, 0.02, 24.11], [-6.46, 1.53, 24.14], [-6.46, 3.03, 26.32], [-8.62, 4.56, 26.24], [-8.62, 0.24, 28.13], [-6.45, 1.72, 28.56], [-4.3, 0.43, 7.41], [-2.15, 1.72, 6.68], [-2.14, 3.03, 8.99], [-4.3, 4.55, 9.12], [-4.3, 0.02, 11.27], [-2.15, 1.55, 11.21], [-2.15, 3.04, 13.38], [-4.3, 4.57, 13.38], [0.0, 6.09, 15.54], [-2.15, 1.52, 15.54], [-2.15, 3.04, 17.69], [0.0, 4.57, 17.69], [-4.3, 0.0, 19.84], [-2.15, 1.52, 19.84], [-2.15, 3.04, 21.99], [-4.3, 4.57, 21.99], [-4.3, 0.01, 24.14], [-2.16, 1.54, 24.16], [-2.16, 3.02, 26.36], [-4.32, 4.52, 26.25], [-4.37, 0.09, 28.25], [-2.17, 1.55, 28.49], [-12.91, 0.43, 7.41], [-10.76, 1.72, 6.68], [-10.75, 3.03, 8.99], [-12.91, 4.55, 9.12], [-12.91, 0.02, 11.27], [-10.76, 1.55, 11.21], [-10.76, 3.04, 13.38], [0.0, 4.57, 13.38], [-8.61, 6.09, 15.54], [-10.76, 1.52, 15.54], [-10.76, 3.04, 17.69], [-8.61, 4.57, 17.69], [0.0, 0.0, 19.84], [-10.76, 1.52, 19.84], [-10.76, 3.04, 21.99], [0.0, 4.57, 21.99], [-0.01, 0.01, 24.13], [-10.77, 1.53, 24.15], [-10.77, 3.03, 26.32], [-0.01, 4.52, 26.25], [-12.87, 0.1, 28.24], [-10.8, 1.72, 28.57], [-8.69, 1.75, 49.31], [-5.47, 2.28, 49.31], [-5.46, 4.23, 48.05], [-8.69, 5.89, 48.05], [-8.69, 2.76, 48.2], [-5.46, 1.27, 48.2], [-9.84, 3.81, 48.22], [-10.77, 0.22, 48.21], [-7.54, 3.81, 48.21], [-6.61, 0.22, 48.21], [-5.46, 2.15, 46.91], [-8.7, 1.88, 46.91], [-11.93, 4.82, 45.93], [-8.69, 5.3, 45.93], [-8.7, 1.31, 44.76], [-5.47, 2.73, 44.76], [-5.47, 5.79, 44.74], [-8.69, 4.34, 44.74], [-6.64, 0.7, 44.75], [-7.53, 3.34, 44.75], [-10.75, 0.68, 44.74], [-9.87, 3.35, 44.74], [-8.67, 5.28, 43.53], [-5.49, 4.85, 43.53], [-8.72, 1.81, 42.58], [-5.44, 2.23, 42.58], [-5.46, 4.32, 41.38], [-8.7, 5.8, 41.38], [-8.7, 2.76, 41.38], [-5.47, 1.28, 41.38], [-9.85, 3.76, 41.38], [-10.77, 0.28, 41.38], [-7.52, 3.74, 41.39], [-6.65, 0.3, 41.39], [-5.44, 2.23, 40.19], [-8.72, 1.8, 40.18], [-11.95, 4.85, 39.24], [-8.67, 5.27, 39.23], [-8.69, 1.28, 38.04], [-5.47, 2.76, 38.04], [-5.47, 5.8, 38.04], [-8.7, 4.32, 38.04], [-6.62, 0.72, 38.03], [-7.54, 3.32, 38.03], [-10.75, 0.69, 38.04], [-9.88, 3.34, 38.04], [-8.67, 5.28, 36.84], [-5.49, 4.85, 36.84], [-8.72, 1.81, 35.89], [-5.44, 2.23, 35.89], [-5.46, 4.33, 34.69], [-8.69, 5.81, 34.7], [-8.7, 2.77, 34.7], [-5.46, 1.29, 34.67], [-9.87, 3.77, 34.69], [-10.75, 0.28, 34.66], [-7.52, 3.76, 34.71], [-6.64, 0.3, 34.68], [-5.47, 2.27, 33.49], [-8.7, 1.81, 33.5], [-11.96, 4.82, 32.53], [-8.68, 5.29, 32.56], [-8.7, 1.28, 31.42], [-11.92, 2.81, 31.33], [-11.93, 5.83, 31.36], [-8.69, 4.35, 31.34], [-6.65, 0.71, 31.46], [-7.53, 3.33, 31.33], [-10.74, 0.71, 31.48], [-9.86, 3.34, 31.36], [-8.7, 5.32, 30.17], [-5.39, 4.95, 30.11], [-2.24, 1.75, 49.31], [-11.92, 2.28, 49.31], [-11.92, 4.23, 48.05], [-2.24, 5.89, 48.05], [-2.24, 2.76, 48.2], [-11.92, 1.27, 48.2], [-3.39, 3.81, 48.22], [-4.31, 0.22, 48.21], [-1.09, 3.81, 48.21], [-0.16, 0.22, 48.21], [-11.92, 2.15, 46.91], [-2.24, 1.88, 46.91], [-5.47, 4.82, 45.93], [-2.24, 5.3, 45.93], [-2.24, 1.31, 44.76], [-11.92, 2.73, 44.76], [-11.93, 5.79, 44.74], [-2.23, 4.34, 44.74], [-0.18, 0.7, 44.75], [-1.07, 3.34, 44.75], [-4.3, 0.68, 44.74], [-3.41, 3.35, 44.74], [-2.22, 5.28, 43.53], [-11.95, 4.85, 43.53], [-2.27, 1.81, 42.58], [-11.89, 2.23, 42.58], [-11.92, 4.32, 41.38], [-2.25, 5.8, 41.38], [-2.24, 2.76, 41.38], [-11.92, 1.28, 41.38], [-3.4, 3.76, 41.38], [-4.31, 0.28, 41.38], [-1.06, 3.74, 41.39], [-0.19, 0.3, 41.39], [-11.9, 2.23, 40.19], [-2.27, 1.8, 40.18], [-5.5, 4.85, 39.24], [-2.21, 5.27, 39.23], [-2.24, 1.28, 38.04], [-11.93, 2.76, 38.04], [-11.93, 5.8, 38.04], [-2.24, 4.32, 38.04], [-0.17, 0.72, 38.03], [-1.08, 3.32, 38.03], [-4.29, 0.69, 38.04], [-3.42, 3.34, 38.04], [-2.22, 5.28, 36.84], [-11.95, 4.85, 36.84], [-2.27, 1.81, 35.89], [-11.89, 2.23, 35.89], [-11.93, 4.33, 34.69], [-2.24, 5.8, 34.68], [-2.24, 2.76, 34.69], [-11.92, 1.29, 34.68], [-3.41, 3.76, 34.68], [-4.3, 0.28, 34.65], [-1.06, 3.75, 34.7], [-0.18, 0.3, 34.67], [-11.92, 2.27, 33.49], [-2.24, 1.79, 33.5], [-5.45, 4.82, 32.52], [-2.23, 5.24, 32.55], [-2.24, 1.23, 31.37], [-5.47, 2.8, 31.33], [-5.46, 5.83, 31.36], [-2.24, 4.29, 31.33], [-0.15, 0.79, 31.36], [-1.07, 3.28, 31.34], [-4.32, 0.78, 31.36], [-3.4, 3.27, 31.35], [-2.25, 5.24, 30.15], [-11.99, 4.95, 30.11]], "largest_force_eV_per_A": 0.022}, "notes_on_the_results": {"warnings": ["r²SCAN all but closes InAs's gap, so its edges are less sure."]}, "run_times": ["structure search with the learned potential PET-MAD and D3 (210 atoms): 764 s on 16 vCPUs (AMD EPYC).", "r²SCAN+rVV10 potentials and edges of a bulk crystal in our DFT code (2 atoms): 4 s on 16 vCPUs (AMD EPYC).", "HSE06 band edges of a bulk crystal in our DFT code (2 atoms): 6 s on 16 vCPUs (AMD EPYC).", "r²SCAN+rVV10 potentials and edges of a bulk crystal in our DFT code (12 atoms): 5 s on 16 vCPUs (AMD EPYC).", "HSE06 band edges of a bulk crystal in our DFT code (12 atoms): 121 s on 16 vCPUs (Intel Xeon).", "r²SCAN+rVV10 relaxation of a slab in our DFT code, 2 runs (144 to 210 atoms): 1,520 to 4,768 s each on 16 vCPUs (Intel Xeon).", "r²SCAN+rVV10 single point of a slab in our DFT code, 2 runs (144 to 210 atoms): 177 to 1,193 s each on 16 vCPUs (AMD EPYC).", "r²SCAN+rVV10 relaxation of a slab in our DFT code (66 atoms): 69 s on 16 vCPUs (AMD EPYC).", "r²SCAN+rVV10 single point of a slab in our DFT code (66 atoms): 53 s on 16 vCPUs (AMD EPYC)."]}